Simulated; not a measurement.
{"formula": "TaMo10", "space_group": "C2/m", "property": "plasma frequency and Fermi velocity", "method": {"name": "r²SCAN", "program": "The DFT code and BoltzTraP2 26.3.1", "known_error": "In our tests on 28 metals, its plasma frequencies missed the measured ones by 13% in the median and were mostly too high, most of all in the magnets Fe and FeSn, at 1.7 and 2.6 times the measured."}, "notes": ["BoltzTraP2 interpolated the bands from 15594 irreducible k-points. The sums over the Fermi surface are at 300 K, without spin–orbit coupling. The plasma frequency is Drude's, unscreened. All electrons are taken to have one mean free path λ, which isn't calculated. Correlations that make electrons heavier are left out."], "structure": {"cell": {"a": 13.049, "b": 4.474, "c": 6.889, "beta": 120.06}, "sites": [["Ta", "2a", 0, 0, 0], ["Mo", "4i", 0.0912, 0, 0.4566], ["Mo", "4i", 0.1829, 0, 0.908], ["Mo", "4i", 0.272, 0, 0.363], ["Mo", "4i", 0.3617, 0, 0.8162], ["Mo", "4i", 0.455, 0, 0.2729]], "relaxed_in": "r²SCAN", "starting_structure": "a guess, made by putting other elements into another crystal's structure, and relaxing or resizing it with learned potentials"}, "values": {"plasma_frequency_eV": 6.76, "rms_fermi_velocity_1e5_m_per_s": 7.67, "resistivity_times_mean_free_path_1e-16_ohm_m2": 8.73, "lowest_plasma_frequency_eV": 6.49, "highest_plasma_frequency_eV": 7.1, "resistivity_times_mean_free_path_along_best_axis_1e-16_ohm_m2": 8.25, "resistivity_times_mean_free_path_along_worst_axis_1e-16_ohm_m2": 9.15}, "ground_state": {"method": "r²SCAN", "program": "dft", "energy_above_hull_meV_per_atom": 4, "magnetic_order": "none"}, "notes_on_the_results": {"notes": ["The plasma frequency is 7.10 eV along b, 6.67 at 8° from the normal to the bc plane and 6.49 at 8° from c, with a root mean square of 6.76. On their own k-mesh, these sums have 0.47 states per eV and atom at the Fermi level.", "The resistivity times λ is 8.25 × 10⁻¹⁶ Ω m² along b, 8.83 at 10° from the normal to the bc plane and 9.15 at 10° from c, with a harmonic mean of 8.73."]}, "run_times": {"this_property": ["r²SCAN single point with band energies, 32 runs (11 atoms, 270 k-points): from 8 s (bands at 338 k-points) to 1.9 min (bands at 832 k-points) on 16 vCPUs, summing to 20 min.", "BoltzTraP2, band interpolation and Boltzmann transport, 4 runs (11 atoms, 8 bands): from 8 s (137 irreducible k-points) to 33 s (2,496 irreducible k-points) on 4 vCPUs (Intel Xeon), summing to 64 s.", "BoltzTraP2, band interpolation and Boltzmann transport, 2 runs (11 atoms, 8 bands): 2.5 min (7,454 irreducible k-points) and 12 min (15,594 irreducible k-points) on 32 vCPUs (Intel Xeon).", "Together these used 13 vCPU-hours."]}}